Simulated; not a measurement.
{"series": "Local modes of Li_Zn(-1) across hosts", "what_changes": "the host", "about": "These values are gathered from the members' own records, and the series may have further members that aren't given here. A pair of members is compared in the methods that have both. The methods disagree on it if two put it in opposite orders, each by more than any stated margin, and it's otherwise too close to tell if one is within that margin. Signs are counted likewise. A percentage is null where the mean size is within the margin. Agreement between methods doesn't show that they're right.", "quantities": [{"quantity": "the harmonic wavenumber of the highest local vibrational mode of the defect's light atoms and their neighbours, in cm⁻¹", "methods_and_checks": ["Plane-wave PAW DFT in VASP, by finite displacements, in cells of 64 to 224 sites. Each method relaxes the defect itself, on one fixed lattice. A mode counts as local only outside the host's phonon bands, so a defect with none may still vibrate faster than one whose mode lies in a gap between them. Another method's value is for the mode that is highest in r²SCAN, though it may not be that method's own highest. It's r²SCAN's value times their ratio, which may be from a smaller cell or fewer k-points. A small v is a vacancy. For modes of heavier atoms, r²SCAN passed a check against 45 measured lines in semiconductors, with none in an oxide. It found no mode for one. Its harmonic values of the rest were 2.0% off on average and 9% at worst, and its changes between defects in one host were 8% off, with the right sign in 269 of the 270 that were over 3%. HSE06 was about 2% off, and PBEsol and RPBE 3 to 4% too low."], "members": [{"member": "crystalline InGaZnO₄, with Ga and Zn ordered in rows", "note": "In r²SCAN no such mode was found."}, {"member": "wurtzite ZnO", "note": "In r²SCAN it lies in the gap between the host's phonon bands, from 269 to 379 cm⁻¹. The light atom with the largest share is Li (12%), which is nearest to O at 1.97 Å and O at 1.97 Å.", "r²SCAN": 353.0, "HSE06": 358.0, "PBEsol": 341.0, "RPBE": 352.0}, {"member": "zinc-blende ZnSe", "note": "In r²SCAN it lies 54% above the host's phonon bands. The light atom with the largest share is Li (94%), which is nearest to Se at 2.47 Å and Se at 2.48 Å.", "r²SCAN": 382.0, "HSE06": 379.0, "PBEsol": 347.0, "RPBE": 388.0}], "agreement": {"margin": 10.0, "all methods": {"on_each_member's_sign": {"agree": 2, "disagree": 0}, "on_each_pair's_order": {"agree": 0, "disagree": 0, "too_close_to_tell": 1}}, "HSE06 against r²SCAN": {"on_each_member's_sign": {"agree": 2, "disagree": 0}, "on_each_pair's_order": {"agree": 1, "disagree": 0}, "mean_difference": 1.0, "mean_absolute_difference_as_percent_of_the_mean_size": 1.1, "mean_absolute_difference_in_changes_between_members_as_percent_of_their_mean_size": 27.6}, "PBEsol against r²SCAN": {"on_each_member's_sign": {"agree": 2, "disagree": 0}, "on_each_pair's_order": {"agree": 0, "disagree": 0, "too_close_to_tell": 1}, "mean_difference": -23.5, "mean_absolute_difference_as_percent_of_the_mean_size": 6.4, "mean_absolute_difference_in_changes_between_members_as_percent_of_their_mean_size": 79.3}, "RPBE against r²SCAN": {"on_each_member's_sign": {"agree": 2, "disagree": 0}, "on_each_pair's_order": {"agree": 1, "disagree": 0}, "mean_difference": 2.5, "mean_absolute_difference_as_percent_of_the_mean_size": 1.0, "mean_absolute_difference_in_changes_between_members_as_percent_of_their_mean_size": 24.1}}}]}